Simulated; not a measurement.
{"series": "Selective deposition: each precursor on a layer of HCOOH [formic acid] on bare Mo(110)", "what_changes": "the precursor", "about": "These values are gathered from the members' own records, and the series may have further members that aren't given here. A pair of members is compared in the methods that have both. The methods disagree on it if two put it in opposite orders, each by more than any stated margin, and it's otherwise too close to tell if one is within that margin. Signs are counted likewise. A percentage is null where the mean size is within the margin. Agreement between methods doesn't show that they're right.", "quantities": [{"quantity": "the whole precursor's adsorption energy on the full layer, in eV", "methods_and_checks": ["Plane-wave PAW DFT on slabs in the DFT code. Learned potentials proposed the structures, r²SCAN+rVV10 converged them, and any other method is a single point on those. Energies have no zero-point terms. Each member has the fastest of its searched reactions, by transition-state theory at 250 °C and 10 Pa, so the sort can change along the series. A product can fall back until its by-product leaves, or until a further step uses it up, which is assumed to take a second. An H atom that splits off an arriving molecule on a metal is assumed not to return. The layer is one packing in a small periodic cell, on an ideal slab, and a missing molecule repeats in every cell. A real layer has a range of gaps, and boundaries and dirt, and can spread aside to make room. A co-reactant can also change it, as by hydrolysing a silane's remaining ligands. So these numbers don't say whether a real film grows. No barrier in a layer has been checked against a measurement. Forty cases on layers were searched again, from another seed and with twice the effort. In r²SCAN+rVV10, 76 bound states moved by 0.06 eV on average (5% of the binding), and three were lower by 0.2 to 0.9 eV. 126 reactions' tops moved by 0.15 eV (13% of their mean distance from the gas's level): 12 were lower by 0.2 to 1.3 eV, and 14 higher by 0.2 to 1.0. So the fastest rate at 250 °C moved over a hundredfold on 17 of 75 faces. Both searches share their potentials and their rules for sites, and can miss the same path. These are calculated steps on ideal slabs, and no forecast of whether or where a film grows, even where the methods agree. A rule that we built on such steps called 22 of 50 published cases of selective deposition rightly (44%), where always saying “no selectivity” gets 25."], "members": [{"member": "Mo(CO)₆ [hexacarbonylmolybdenum]", "r²SCAN+rVV10": -0.39, "rev-vdW-DF2": -0.3, "optB88-vdW": -0.48}, {"member": "MoCl₅ [molybdenum pentachloride]", "note": "It's held by a transfer of charge, with no bond, and so this depends on its coverage.", "r²SCAN+rVV10": -1.79, "rev-vdW-DF2": -1.4, "optB88-vdW": -1.62}, {"member": "MoO₂Cl₂ [dichlorodioxomolybdenum]", "note": "It's held by a transfer of charge, with no bond, and so this depends on its coverage.", "r²SCAN+rVV10": -0.75, "rev-vdW-DF2": -0.64, "optB88-vdW": -0.79}], "agreement": {"margin": 0.1, "all methods": {"on_each_member's_sign": {"agree": 3, "disagree": 0}, "on_each_pair's_order": {"agree": 3, "disagree": 0}}, "rev-vdW-DF2 against r²SCAN+rVV10": {"on_each_member's_sign": {"agree": 3, "disagree": 0}, "on_each_pair's_order": {"agree": 3, "disagree": 0}, "mean_difference": 0.197, "mean_absolute_difference_as_percent_of_the_mean_size": 20.1, "mean_absolute_difference_in_changes_between_members_as_percent_of_their_mean_size": 21.4}, "optB88-vdW against r²SCAN+rVV10": {"on_each_member's_sign": {"agree": 3, "disagree": 0}, "on_each_pair's_order": {"agree": 3, "disagree": 0}, "mean_difference": 0.0133, "mean_absolute_difference_as_percent_of_the_mean_size": 10.2, "mean_absolute_difference_in_changes_between_members_as_percent_of_their_mean_size": 18.6}}}, {"quantity": "the energy of the fastest reaction's top on the full layer, from the reactants, in eV", "methods_and_checks": ["Plane-wave PAW DFT on slabs in the DFT code. Learned potentials proposed the structures, r²SCAN+rVV10 converged them, and any other method is a single point on those. Energies have no zero-point terms. Each member has the fastest of its searched reactions, by transition-state theory at 250 °C and 10 Pa, so the sort can change along the series. A product can fall back until its by-product leaves, or until a further step uses it up, which is assumed to take a second. An H atom that splits off an arriving molecule on a metal is assumed not to return. The layer is one packing in a small periodic cell, on an ideal slab, and a missing molecule repeats in every cell. A real layer has a range of gaps, and boundaries and dirt, and can spread aside to make room. A co-reactant can also change it, as by hydrolysing a silane's remaining ligands. So these numbers don't say whether a real film grows. No barrier in a layer has been checked against a measurement. Forty cases on layers were searched again, from another seed and with twice the effort. In r²SCAN+rVV10, 76 bound states moved by 0.06 eV on average (5% of the binding), and three were lower by 0.2 to 0.9 eV. 126 reactions' tops moved by 0.15 eV (13% of their mean distance from the gas's level): 12 were lower by 0.2 to 1.3 eV, and 14 higher by 0.2 to 1.0. So the fastest rate at 250 °C moved over a hundredfold on 17 of 75 faces. Both searches share their potentials and their rules for sites, and can miss the same path. These are calculated steps on ideal slabs, and no forecast of whether or where a film grows, even where the methods agree. A rule that we built on such steps called 22 of 50 published cases of selective deposition rightly (44%), where always saying “no selectivity” gets 25."], "members": [{"member": "Mo(CO)₆ [hexacarbonylmolybdenum]", "note": "[CHO₂]* + Mo(CO)₆ → [CHO₂]Mo(CO)₅* + CO, where the inhibitor's group is in square brackets.", "r²SCAN+rVV10": 1.34, "rev-vdW-DF2": 1.39, "optB88-vdW": 1.15}, {"member": "MoCl₅ [molybdenum pentachloride]", "note": "[CHO₂]* + MoCl₅ → Cl* + [CHO₂]MoCl₄*, where the inhibitor's group is in square brackets. Its top is a constrained structure, and no saddle.", "r²SCAN+rVV10": -0.85, "rev-vdW-DF2": -0.32, "optB88-vdW": -0.55}, {"member": "MoO₂Cl₂ [dichlorodioxomolybdenum]", "note": "MoO₂Cl₂ → MoOCl₂* + O*. Its top is a constrained structure, and no saddle.", "r²SCAN+rVV10": -0.48, "rev-vdW-DF2": -0.04, "optB88-vdW": -0.25}], "agreement": {"margin": 0.1, "all methods": {"on_each_member's_sign": {"agree": 2, "disagree": 0, "too_close_to_tell": 1}, "on_each_pair's_order": {"agree": 3, "disagree": 0}}, "rev-vdW-DF2 against r²SCAN+rVV10": {"on_each_member's_sign": {"agree": 2, "disagree": 0, "too_close_to_tell": 1}, "on_each_pair's_order": {"agree": 3, "disagree": 0}, "mean_difference": 0.34, "mean_absolute_difference_as_percent_of_the_mean_size": 38.2, "mean_absolute_difference_in_changes_between_members_as_percent_of_their_mean_size": 21.9}, "optB88-vdW against r²SCAN+rVV10": {"on_each_member's_sign": {"agree": 3, "disagree": 0}, "on_each_pair's_order": {"agree": 3, "disagree": 0}, "mean_difference": 0.113, "mean_absolute_difference_as_percent_of_the_mean_size": 27.0, "mean_absolute_difference_in_changes_between_members_as_percent_of_their_mean_size": 22.4}}}, {"quantity": "the whole precursor's adsorption energy on the layer with one molecule missing, in eV", "methods_and_checks": ["Plane-wave PAW DFT on slabs in the DFT code. Learned potentials proposed the structures, r²SCAN+rVV10 converged them, and any other method is a single point on those. Energies have no zero-point terms. Each member has the fastest of its searched reactions, by transition-state theory at 250 °C and 10 Pa, so the sort can change along the series. A product can fall back until its by-product leaves, or until a further step uses it up, which is assumed to take a second. An H atom that splits off an arriving molecule on a metal is assumed not to return. The layer is one packing in a small periodic cell, on an ideal slab, and a missing molecule repeats in every cell. A real layer has a range of gaps, and boundaries and dirt, and can spread aside to make room. A co-reactant can also change it, as by hydrolysing a silane's remaining ligands. So these numbers don't say whether a real film grows. No barrier in a layer has been checked against a measurement. Forty cases on layers were searched again, from another seed and with twice the effort. In r²SCAN+rVV10, 76 bound states moved by 0.06 eV on average (5% of the binding), and three were lower by 0.2 to 0.9 eV. 126 reactions' tops moved by 0.15 eV (13% of their mean distance from the gas's level): 12 were lower by 0.2 to 1.3 eV, and 14 higher by 0.2 to 1.0. So the fastest rate at 250 °C moved over a hundredfold on 17 of 75 faces. Both searches share their potentials and their rules for sites, and can miss the same path. These are calculated steps on ideal slabs, and no forecast of whether or where a film grows, even where the methods agree. A rule that we built on such steps called 22 of 50 published cases of selective deposition rightly (44%), where always saying “no selectivity” gets 25."], "members": [{"member": "Mo(CO)₆ [hexacarbonylmolybdenum]", "r²SCAN+rVV10": -0.92, "rev-vdW-DF2": -0.67, "optB88-vdW": -0.91}, {"member": "MoCl₅ [molybdenum pentachloride]", "r²SCAN+rVV10": -2.79, "rev-vdW-DF2": -2.1, "optB88-vdW": -2.27}, {"member": "MoO₂Cl₂ [dichlorodioxomolybdenum]", "r²SCAN+rVV10": -2.23, "rev-vdW-DF2": -1.71, "optB88-vdW": -1.92}], "agreement": {"margin": 0.1, "all methods": {"on_each_member's_sign": {"agree": 3, "disagree": 0}, "on_each_pair's_order": {"agree": 3, "disagree": 0}}, "rev-vdW-DF2 against r²SCAN+rVV10": {"on_each_member's_sign": {"agree": 3, "disagree": 0}, "on_each_pair's_order": {"agree": 3, "disagree": 0}, "mean_difference": 0.487, "mean_absolute_difference_as_percent_of_the_mean_size": 24.6, "mean_absolute_difference_in_changes_between_members_as_percent_of_their_mean_size": 23.5}, "optB88-vdW against r²SCAN+rVV10": {"on_each_member's_sign": {"agree": 3, "disagree": 0}, "on_each_pair's_order": {"agree": 3, "disagree": 0}, "mean_difference": 0.28, "mean_absolute_difference_as_percent_of_the_mean_size": 14.1, "mean_absolute_difference_in_changes_between_members_as_percent_of_their_mean_size": 27.3}}}, {"quantity": "the energy of the fastest reaction's top on the layer with one molecule missing, from the reactants, in eV", "methods_and_checks": ["Plane-wave PAW DFT on slabs in the DFT code. Learned potentials proposed the structures, r²SCAN+rVV10 converged them, and any other method is a single point on those. Energies have no zero-point terms. Each member has the fastest of its searched reactions, by transition-state theory at 250 °C and 10 Pa, so the sort can change along the series. A product can fall back until its by-product leaves, or until a further step uses it up, which is assumed to take a second. An H atom that splits off an arriving molecule on a metal is assumed not to return. The layer is one packing in a small periodic cell, on an ideal slab, and a missing molecule repeats in every cell. A real layer has a range of gaps, and boundaries and dirt, and can spread aside to make room. A co-reactant can also change it, as by hydrolysing a silane's remaining ligands. So these numbers don't say whether a real film grows. No barrier in a layer has been checked against a measurement. Forty cases on layers were searched again, from another seed and with twice the effort. In r²SCAN+rVV10, 76 bound states moved by 0.06 eV on average (5% of the binding), and three were lower by 0.2 to 0.9 eV. 126 reactions' tops moved by 0.15 eV (13% of their mean distance from the gas's level): 12 were lower by 0.2 to 1.3 eV, and 14 higher by 0.2 to 1.0. So the fastest rate at 250 °C moved over a hundredfold on 17 of 75 faces. Both searches share their potentials and their rules for sites, and can miss the same path. These are calculated steps on ideal slabs, and no forecast of whether or where a film grows, even where the methods agree. A rule that we built on such steps called 22 of 50 published cases of selective deposition rightly (44%), where always saying “no selectivity” gets 25."], "members": [{"member": "Mo(CO)₆ [hexacarbonylmolybdenum]", "note": "[CHO₂]* + Mo(CO)₆ → [CHO₂]Mo(CO)₅* + CO, where the inhibitor's group is in square brackets.", "r²SCAN+rVV10": 0.7, "rev-vdW-DF2": 1.03, "optB88-vdW": 0.82}, {"member": "MoCl₅ [molybdenum pentachloride]", "note": "MoCl₅ → its products* (Mo–Cl parted). It's taken to have no barrier, which DFT didn't test. Its product has a MoCl₄ with no bond to the face or the layer. Whether that would stay wasn't calculated."}, {"member": "MoO₂Cl₂ [dichlorodioxomolybdenum]", "note": "MoO₂Cl₂ → MoO₂Cl* + Cl*.", "r²SCAN+rVV10": -1.38, "rev-vdW-DF2": -0.98, "optB88-vdW": -1.16}], "agreement": {"margin": 0.1, "all methods": {"on_each_member's_sign": {"agree": 2, "disagree": 0}, "on_each_pair's_order": {"agree": 1, "disagree": 0}}, "rev-vdW-DF2 against r²SCAN+rVV10": {"on_each_member's_sign": {"agree": 2, "disagree": 0}, "on_each_pair's_order": {"agree": 1, "disagree": 0}, "mean_difference": 0.365, "mean_absolute_difference_as_percent_of_the_mean_size": 35.1, "mean_absolute_difference_in_changes_between_members_as_percent_of_their_mean_size": 3.4}, "optB88-vdW against r²SCAN+rVV10": {"on_each_member's_sign": {"agree": 2, "disagree": 0}, "on_each_pair's_order": {"agree": 1, "disagree": 0}, "mean_difference": 0.17, "mean_absolute_difference_as_percent_of_the_mean_size": 16.3, "mean_absolute_difference_in_changes_between_members_as_percent_of_their_mean_size": 4.8}}}]}